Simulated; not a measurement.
{"series": "Diffusion of Sn along the Σ3 (112)[1-10] symmetric tilt boundary of metals", "what_changes": "the host", "about": "These values are gathered from the members' own records, and the series may have further members that aren't given here. A pair of members is compared in the methods that have both. The methods disagree on it if two put it in opposite orders, each by more than any stated margin, and it's otherwise too close to tell if one is within that margin. Signs are counted likewise. A percentage is null where the mean size is within the margin. Agreement between methods doesn't show that they're right.", "quantities": [{"quantity": "activation energy in the easiest direction, in eV", "methods_and_checks": ["r²SCAN forms and saddles in the DFT code, from a learned potential's search, with the other methods as single points on those structures, scaled to their own lattices. They're at 0 K, with one defect in a small periodic cell. Each activation energy counts from the lowest state in its own cell, so a boundary that binds the mover can have a higher one than the crystal and still carry more. H, B, C, N and O were made to travel only as interstitials. This sort missed its lab check, of activation energies in metals. Differences between guests in one metal were off by 0.41 eV, or 148% of their measured size. Differences between metals' self-diffusion were off by 0.50 eV, or 54% of their measured size. Most guests' measurements are of the triple product, which includes segregation, and were compared with the route's top over the guest in the perfect crystal. The median of three of our higher-energy boundaries stood for a polycrystal. Each was taken in its easiest direction, though a real polycrystal needs the harder ones too."], "members": [{"member": "Mo (bcc)", "r²SCAN": 3.69, "PBEsol": 3.56, "RPBE": 3.31}, {"member": "Rh (fcc)", "r²SCAN": 2.41, "PBEsol": 2.57, "RPBE": 2.14}, {"member": "Ir (fcc)", "r²SCAN": 2.9, "PBEsol": 3.16, "RPBE": 2.68}], "agreement": {"margin": 0.05, "all methods": {"on_each_member's_sign": {"agree": 3, "disagree": 0}, "on_each_pair's_order": {"agree": 3, "disagree": 0}}, "PBEsol against r²SCAN": {"on_each_member's_sign": {"agree": 3, "disagree": 0}, "on_each_pair's_order": {"agree": 3, "disagree": 0}, "mean_difference": 0.0967, "mean_absolute_difference_as_percent_of_the_mean_size": 6.1, "mean_absolute_difference_in_changes_between_members_as_percent_of_their_mean_size": 30.5}, "RPBE against r²SCAN": {"on_each_member's_sign": {"agree": 3, "disagree": 0}, "on_each_pair's_order": {"agree": 3, "disagree": 0}, "mean_difference": -0.29, "mean_absolute_difference_as_percent_of_the_mean_size": 9.7, "mean_absolute_difference_in_changes_between_members_as_percent_of_their_mean_size": 12.5}}}, {"quantity": "segregation energy of the lowest state, in eV (negative where it's bound)", "methods_and_checks": ["r²SCAN forms and saddles in the DFT code, from a learned potential's search, with the other methods as single points on those structures, scaled to their own lattices. They're at 0 K, with one defect in a small periodic cell. Each activation energy counts from the lowest state in its own cell, so a boundary that binds the mover can have a higher one than the crystal and still carry more. H, B, C, N and O were made to travel only as interstitials. This sort missed its lab check, of activation energies in metals. Differences between guests in one metal were off by 0.41 eV, or 148% of their measured size. Differences between metals' self-diffusion were off by 0.50 eV, or 54% of their measured size. Most guests' measurements are of the triple product, which includes segregation, and were compared with the route's top over the guest in the perfect crystal. The median of three of our higher-energy boundaries stood for a polycrystal. Each was taken in its easiest direction, though a real polycrystal needs the harder ones too."], "members": [{"member": "Mo (bcc)", "r²SCAN": -0.26, "PBEsol": -0.24, "RPBE": -0.25}, {"member": "Rh (fcc)", "r²SCAN": -0.3, "PBEsol": -0.37, "RPBE": -0.31}, {"member": "Ir (fcc)", "r²SCAN": -0.59, "PBEsol": -0.63, "RPBE": -0.58}], "agreement": {"margin": 0.05, "all methods": {"on_each_member's_sign": {"agree": 3, "disagree": 0}, "on_each_pair's_order": {"agree": 2, "disagree": 0, "too_close_to_tell": 1}}, "PBEsol against r²SCAN": {"on_each_member's_sign": {"agree": 3, "disagree": 0}, "on_each_pair's_order": {"agree": 2, "disagree": 0, "too_close_to_tell": 1}, "mean_difference": -0.03, "mean_absolute_difference_as_percent_of_the_mean_size": 11.3, "mean_absolute_difference_in_changes_between_members_as_percent_of_their_mean_size": 27.3}, "RPBE against r²SCAN": {"on_each_member's_sign": {"agree": 3, "disagree": 0}, "on_each_pair's_order": {"agree": 2, "disagree": 0, "too_close_to_tell": 1}, "mean_difference": 0.00333, "mean_absolute_difference_as_percent_of_the_mean_size": 2.6, "mean_absolute_difference_in_changes_between_members_as_percent_of_their_mean_size": 6.1}}}, {"quantity": "activation energy in the easiest direction less the perfect crystal's, in eV", "methods_and_checks": ["r²SCAN forms and saddles in the DFT code, from a learned potential's search, with the other methods as single points on those structures, scaled to their own lattices. They're at 0 K, with one defect in a small periodic cell. Each activation energy counts from the lowest state in its own cell, so a boundary that binds the mover can have a higher one than the crystal and still carry more. H, B, C, N and O were made to travel only as interstitials. This sort missed its lab check, of activation energies in metals. Differences between guests in one metal were off by 0.41 eV, or 148% of their measured size. Differences between metals' self-diffusion were off by 0.50 eV, or 54% of their measured size. Most guests' measurements are of the triple product, which includes segregation, and were compared with the route's top over the guest in the perfect crystal. The median of three of our higher-energy boundaries stood for a polycrystal. Each was taken in its easiest direction, though a real polycrystal needs the harder ones too."], "members": [{"member": "Mo (bcc)", "r²SCAN": -0.46, "PBEsol": -0.43, "RPBE": -0.4}, {"member": "Rh (fcc)", "r²SCAN": -1.01, "PBEsol": -1.18, "RPBE": -1.03}, {"member": "Ir (fcc)", "r²SCAN": -0.98, "PBEsol": -1.05, "RPBE": -0.94}], "agreement": {"margin": 0.05, "all methods": {"on_each_member's_sign": {"agree": 3, "disagree": 0}, "on_each_pair's_order": {"agree": 2, "disagree": 0, "too_close_to_tell": 1}}, "PBEsol against r²SCAN": {"on_each_member's_sign": {"agree": 3, "disagree": 0}, "on_each_pair's_order": {"agree": 2, "disagree": 0, "too_close_to_tell": 1}, "mean_difference": -0.07, "mean_absolute_difference_as_percent_of_the_mean_size": 11.0, "mean_absolute_difference_in_changes_between_members_as_percent_of_their_mean_size": 36.4}, "RPBE against r²SCAN": {"on_each_member's_sign": {"agree": 3, "disagree": 0}, "on_each_pair's_order": {"agree": 2, "disagree": 0, "too_close_to_tell": 1}, "mean_difference": 0.0267, "mean_absolute_difference_as_percent_of_the_mean_size": 4.9, "mean_absolute_difference_in_changes_between_members_as_percent_of_their_mean_size": 14.5}}}, {"quantity": "activation energy of that mover's dilute flux in the easiest direction less the perfect crystal's, in eV (with the segregation energy counted)", "methods_and_checks": ["r²SCAN forms and saddles in the DFT code, from a learned potential's search, with the other methods as single points on those structures, scaled to their own lattices. They're at 0 K, with one defect in a small periodic cell. Each activation energy counts from the lowest state in its own cell, so a boundary that binds the mover can have a higher one than the crystal and still carry more. H, B, C, N and O were made to travel only as interstitials. This sort missed its lab check, of activation energies in metals. Differences between guests in one metal were off by 0.41 eV, or 148% of their measured size. Differences between metals' self-diffusion were off by 0.50 eV, or 54% of their measured size. Most guests' measurements are of the triple product, which includes segregation, and were compared with the route's top over the guest in the perfect crystal. The median of three of our higher-energy boundaries stood for a polycrystal. Each was taken in its easiest direction, though a real polycrystal needs the harder ones too."], "members": [{"member": "Mo (bcc)", "r²SCAN": -0.72, "PBEsol": -0.66, "RPBE": -0.64}, {"member": "Rh (fcc)", "r²SCAN": -1.31, "PBEsol": -1.55, "RPBE": -1.33}, {"member": "Ir (fcc)", "r²SCAN": -1.56, "PBEsol": -1.68, "RPBE": -1.52}], "agreement": {"margin": 0.05, "all methods": {"on_each_member's_sign": {"agree": 3, "disagree": 0}, "on_each_pair's_order": {"agree": 3, "disagree": 0}}, "PBEsol against r²SCAN": {"on_each_member's_sign": {"agree": 3, "disagree": 0}, "on_each_pair's_order": {"agree": 3, "disagree": 0}, "mean_difference": -0.1, "mean_absolute_difference_as_percent_of_the_mean_size": 11.7, "mean_absolute_difference_in_changes_between_members_as_percent_of_their_mean_size": 35.7}, "RPBE against r²SCAN": {"on_each_member's_sign": {"agree": 3, "disagree": 0}, "on_each_pair's_order": {"agree": 3, "disagree": 0}, "mean_difference": 0.0333, "mean_absolute_difference_as_percent_of_the_mean_size": 3.9, "mean_absolute_difference_in_changes_between_members_as_percent_of_their_mean_size": 11.9}}}]}